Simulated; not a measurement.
{"formula": "TiRuB", "space_group": "Pbam", "property": "Bader charges", "method": {"name": "r²SCAN, with Bader's analysis of the density", "program": "our DFT code", "known_error": "In our tests on over 100 crystals, our DFT code's and VASP's mean charges of an element differed by 0.01 e in the median, and by about 0.3 e at most, in perchlorates, where our DFT code's match a calculation with all the electrons."}, "notes": ["Sites are numbered by element in the order of the structure's list, and are given only where an element's atoms differ by 0.05 e or more.", "A Bader charge is not an oxidation state: in a salt it's usually smaller, and in an alloy it also counts how the atoms share the space.", "Our own script averages the atoms' charges, and gives any maximum of the density on a bond between two like atoms of a non-metal or metalloid to those atoms.", "Electrons between the atoms, as in an electride, count as an atom's unless the density has a maximum there."], "structure": {"cell": {"a": 8.807, "b": 15.309, "c": 3.054}, "sites": [["Ti", "4g", 0.012, 0.0976, 0], ["Ti", "4g", 0.181, 0.7076, 0], ["Ti", "4g", 0.1914, 0.4928, 0], ["Ru", "4h", 0.0224, 0.5957, 0.5], ["Ru", "4h", 0.0696, 0.231, 0.5], ["Ru", "4h", 0.2181, 0.8604, 0.5], ["B", "4g", 0.108, 0.3318, 0], ["B", "4h", 0.1034, 0.9967, 0.5], ["B", "4h", 0.2131, 0.0996, 0.5]], "relaxed_in": "r²SCAN", "starting_structure": "a guess, made by putting other elements into another crystal's structure, and relaxing or resizing it with learned potentials"}, "values": {"mean_charges_e": {"Ti": 1.54, "Ru": -0.76, "B": -0.78}, "charges_of_unlike_sites_e": {"Ti1": 1.51, "Ti2": 1.57, "Ti3": 1.55, "B1": -0.36, "B2": -0.97, "B3": -1.02}, "mean_basin_volumes_Å3": {"Ti": 8.6, "Ru": 16.5, "B": 9.2}}, "ground_state": {"method": "r²SCAN", "program": "our DFT code", "energy_above_hull_meV_per_atom": 9, "magnetic_order": "none"}, "run_times": {"this_property": ["Our DFT code, r²SCAN single point with Bader charges (36 atoms, 240 k-points): 69 s on 16 vCPUs (Intel Xeon)."]}}